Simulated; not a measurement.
{"property": "ideal tensile strength", "host": "HfC", "host_structure": "rock-salt", "load": "tension along [1 0 0]", "series": ["Ideal strengths of rock-salt HfC", "The ideal strength of rock-salt crystals in tension along [1 0 0]"], "definition": "The crystal is stretched along [1 0 0], which is z, with its atoms and the other five stresses relaxed. The x axis is along [0 1 0]. The ideal strength is the first peak of the true stress against the engineering strain, along a path that keeps the cell's periodicity and the symmetry that the load leaves. It is an upper bound for a crystal with no defects, and real ones usually fail far below it.", "method": "r²SCAN, PBEsol and RPBE each relaxed the crystal and followed its own path, in VASP 6.6.1 (a patched build), in a cell of 2 atoms with 5,832 k-points and Methfessel–Paxton smearing of 0.2 eV. All values are from plane waves to 600 eV and the PAW datasets Hf_sv_GW and C_GW_new. Stresses were corrected for the basis's Pulay stress. An optimiser of ours relaxed whatever the load's symmetry leaves free, until what was left should change the stress by about 1% or 0.02 GPa, though a point, even the peak, can be some 6% high where the crystal is about to give way. The highest point was then nudged, within that symmetry, and relaxed again more tightly. A fall of under 2% or 0.12 GPa isn't counted as a peak. The peak is the highest calculated point, so its strain can be off by half a step, and its stress can be about 2% low. The runs had no spin, and at the highest stress a start from parallel moments found no lower state. r²SCAN's path was tested near its highest stress, and further back if it was unstable there. The test took the phonons by finite displacements (Phonopy), at the 16 wavevectors of a supercell of 32 atoms with 216 k-points, and long waves in every direction from the elastic constants under that stress. It misses instabilities at other wavevectors, and any that has healed by that strain. Wavevectors are in the conventional cell's reciprocal vectors. A long wave's stiffness isn't given where a phonon at Γ is imaginary. There is no spin–orbit coupling, zero-point motion or temperature.", "known_errors": "On the cases calculated so far, the main method missed its check against published measurements, most of them taken from abstracts or at second hand: the limit in tension should be at least the strength of the best whiskers, nanowires and sheets, and was 2.4 times that at the median of 31 axes. But it was over 10% below in 5, mostly fcc metals along [1 1 0], whose measurements are themselves doubtful. Over all, the order was right in 84% of the pairs whose measurements differ by over 30%. In a sample of cases, a finer k-mesh with less smearing moved most peaks by under 1%, but several metals' by up to 7%. Where a curve pauses, the mesh can also decide whether that pause counts as the first peak, and so change the value severalfold. Single points in a second code, our DFT code, on the same structures gave most peak stresses within 2%, and all over 1 GPa within 6%. A metal's first slope is less certain than its peak. ", "peak_stress_GPa": {"r2SCAN": 34.2, "PBEsol": 36.1, "RPBE": 30.1}, "agreement": "The methods span 6 GPa, or 18% of their mean size.", "strain_at_the_peak_percent": {"r2SCAN": 20.0, "PBEsol": 20.0, "RPBE": 20.0}, "how_the_path_ends": {"r2SCAN, PBEsol and RPBE": "The stress passes through a smooth peak."}, "earlier_instability": "In r²SCAN the path becomes unstable at about 8.5% strain and 26.3 GPa, which is 77% of its highest stress, by a soft phonon at q = (0, 1, 0). Beyond that the crystal would leave this path. It may fail there, or turn into a less symmetric form that carries more, which wasn't followed.", "peak_stress_over_modulus_under_this_load_r2SCAN": 0.069, "unstrained_crystal": {"space_group": "Fm-3m (225)", "conventional_cell_to_which_the_indices_refer": {"r2SCAN": {"a_ang": 4.641}, "PBEsol": {"a_ang": 4.613}, "RPBE": {"a_ang": 4.681}}, "modulus_under_this_load_from_the_elastic_constants_r2SCAN_GPa": 496, "the_same_from_a_parabola_through_the_path's_first_three_points_r2SCAN_GPa": 494, "structure_r2SCAN": {"cell_ang": [[2.32, 2.32, 0.0], [0.0, 2.32, 2.32], [2.32, 0.0, 2.32]], "atoms_ang": ["Hf 0.000 0.000 0.000", "C 2.320 2.320 2.320"]}}, "path_r2SCAN": {"columns": ["strain_percent", "stress_GPa", "energy_meV_per_atom", "volume_change_percent", "strain_along_x_percent", "strain_along_y_percent", "the_Hf–C_bond_that_stretches_most_ang"], "rows": ["0.0 | 0.0 | 0.0 | 0.0 | 0.0 | 0.0 | 2.32", "1.0 | 4.69 | 1.8 | 0.7 | -0.2 | -0.2 | 2.344", "2.5 | 10.8 | 10.9 | 1.6 | -0.4 | -0.4 | 2.378", "5.0 | 18.8 | 39.8 | 3.3 | -0.8 | -0.8 | 2.436", "7.5 | 24.6 | 81.7 | 5.0 | -1.1 | -1.1 | 2.494", "10.0 | 28.7 | 132.5 | 6.8 | -1.4 | -1.4 | 2.552", "12.5 | 31.4 | 189.5 | 8.7 | -1.7 | -1.7 | 2.61", "15.0 | 33.1 | 250.3 | 10.6 | -2.0 | -2.0 | 2.668", "17.5 | 34.0 | 313.1 | 12.4 | -2.2 | -2.2 | 2.726", "20.0 | 34.2 | 376.6 | 14.4 | -2.4 | -2.4 | 2.784", "22.5 | 34.1 | 440.0 | 16.4 | -2.5 | -2.5 | 2.842", "25.0 | 33.5 | 502.5 | 18.5 | -2.6 | -2.6 | 2.9"]}, "tests_of_stability_r2SCAN": {"columns": ["strain_percent", "lowest_phonon", "stiffness_of_the_softest_long_wave_GPa"], "rows": ["5.0 | 3.16 THz at q = (0, 1, 0) | 150.4", "7.5 | 1.78 THz at q = (0, 1, 0) | 123.0", "10.0 | 2.16i THz at q = (0, 1, 0) | 95.9", "15.0 | 4.67i THz at q = (0, 1, 0) | –"]}, "path_PBEsol_strain_percent_and_stress_GPa": "0.0 0.01; 1.0 4.87; 2.5 11.3; 5.0 19.7; 7.5 25.8; 10.0 30.2; 12.5 33.2; 15.0 35.0; 17.5 35.9; 20.0 36.1; 22.5 35.9; 25.0 35.2", "path_RPBE_strain_percent_and_stress_GPa": "0.0 0.0; 1.0 4.24; 2.5 9.71; 5.0 16.9; 7.5 22.0; 10.0 25.6; 12.5 27.9; 15.0 29.3; 17.5 30.0; 20.0 30.1; 22.5 29.9; 25.0 29.2", "at_the_highest_stress_r2SCAN": {"space_group": "I4/mmm (139)", "stresses_xx_yy_zz_yz_xz_xy_GPa_tension_positive": [0.0, 0.0, 34.2, 0.0, 0.0, 0.0], "bonds_in_the_cell_with_their_lengths_unstrained_and_here_ang": ["2 Hf–C: 2.32 to 2.78", "4 Hf–C: 2.32 to 2.27"], "structure": {"cell_ang": [[2.266, 2.266, 0.0], [0.0, 2.266, 2.784], [2.266, 0.0, 2.784]], "atoms_ang": ["Hf 0.000 0.000 0.000", "C 2.266 2.266 2.784"]}}, "run_times": ["r²SCAN relaxation of the crystal, in VASP (2 atoms): 259 s on 16 vCPUs (AMD EPYC).", "r²SCAN relaxations along the path, in VASP (2 atoms): 419 s on 16 vCPUs (Intel Xeon).", "r²SCAN single point at the peak, and a trial of moments, in VASP (2 atoms): 81 s on 16 vCPUs (Intel Xeon).", "r²SCAN phonons and stiffness of the unstrained crystal, in VASP (32 atoms): 1,386 s on 32 vCPUs (AMD EPYC).", "r²SCAN phonons and stiffness of the strained crystal, in VASP, 4 runs (32 atoms): 1,148 to 1,274 s each on 32 vCPUs (AMD EPYC, Intel Xeon).", "PBEsol relaxation of the crystal, in VASP (2 atoms): 28 s on 16 vCPUs (Intel Xeon).", "PBEsol relaxations along the path, in VASP (2 atoms): 201 s on 16 vCPUs (Intel Xeon).", "RPBE relaxation of the crystal, in VASP (2 atoms): 29 s on 16 vCPUs (AMD EPYC).", "RPBE relaxations along the path, in VASP (2 atoms): 292 s on 16 vCPUs (AMD EPYC)."]}